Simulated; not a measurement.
{"material": "P6₃/mmc Tc(0001) on P2₁3 RuSi(110)", "family": "metals on semiconductors and insulators", "design": {"substrate": "RuSi", "film": "Tc", "fit": 1}, "method": "One abrupt interface between two stoichiometric slabs in vacuum, at 0 K, with the film strained to the substrate. Indices are on the axes of each space group's standard setting. Each crystal was relaxed beforehand in r²SCAN+rVV10 in VASP. The learned potential PET-MAD ranked its faces and endings, and with D3 chose the arrangement, and but for magnetic metals and some other magnets set the film's thinning and inner displacements and each slab's far face, which DFT holds as they are. r²SCAN+rVV10 in our DFT code (PAW, 480 eV, dipole correction) relaxed up to 6 Å on each side of the interface, and the same atoms of each slab alone, for up to three pairs of endings. The values are those of the pair with the highest work of separation less the cost of its two cuts, which is the potential's less what the bare slabs gain in DFT. Band edges are those of the unstrained bulk crystals in HSE06, plus any spin–orbit shift from r²SCAN in VASP, lined up by the atoms' potentials in each slab's middle, and followed to the interface along any field there.", "check_against_measurements": {"summary": "The barriers were compared with published measurements on 249 pairs, whatever face was measured and with a pair's two barriers related by its measured gap, and were 0.45 eV off for electrons and 0.53 for holes (root mean square), with the largest misses on wide gaps. Their differences between two substrates under one metal beat predicting none, though for electrons only narrowly without the gaps of over 5 eV, but those between two metals on one substrate didn't: they were 0.44 eV off against 0.38, though 70% of those measured at 0.2 eV or more had the right sign. The works were compared with those of 62 pairs, mostly from liquid drops on ceramics or glass and then raised by 28% (the median by which the solid metals' calculated surface energies exceed their liquids' measured surface tensions), and were 0.76 J/m² too high on average, most of all on nitrides, SiC and diamond, and their differences were worse than predicting none (1.04 against 0.54 J/m²). The dipole is unchecked. Where two metals' barriers were calculated to differ by 0.65 eV or more, the measured difference was typically a third of that, so a ranking of metals is the calculation's, and may not hold in real contacts. The 25 electron barriers that were calculated at 0.6 eV or less, with 1.5 eV or more for holes, were 0.5 eV too low on average. About a fifth of the library was added after this comparison: most of its magnets, ordered alloys and semimetals, every crystal of over 24 atoms, and those with Pr, Nd or a noble gas. Eleven electron barriers with those metals, seven of them Cr's, were then 0.77 eV off, or 0.43 without Cr on BN, which was 2.2 eV too low. Three more were stopped unfinished.", "properties": {"electron barrier": {"bar": "missed, with an error in a change of substrate of 0.63 eV, against a bar of 0.40 and 1.31 for predicting no change", "least_change_taken_as_resolved": "0.65 eV"}, "hole barrier": {"bar": "missed, with an error in a change of substrate of 0.80 eV, against a bar of 0.40 and 1.71 for predicting no change", "least_change_taken_as_resolved": "0.8 eV"}}, "failed": {"a barrier's change between two metals on one substrate": "an error of 0.44 eV, against a bar of 0.40 and 0.38 for predicting no change", "work of separation": "an error in a change of 1.04 J/m², against a bar of 0.45 and 0.54 for predicting no change"}}, "known_limit": "Against measurements of liquid metals on crystals with a gap, this method's works of separation did worse than predicting no change. They are those of ideal, clean faces, and can be many times the measured ones, above all on diamond, SiC and nitrides.", "warnings": ["Nothing tests how far the two crystals would react in time, or whether this interface could be grown. Other faces, endings or oxygen contents can give very different values."], "caution": "Some of these results are doubtful; see the notes after them.", "substrate": {"formula": "RuSi", "space_group": "P2_13", "lattice_lengths_A": [4.701, 4.701, 4.701], "face": "(110)", "cells_in_the_ending": 1, "outer_planes_before_relaxing": "Si, RuSi at 0.6 Å, Ru₂ at 1.4 Å, RuSi at 2.2 Å", "on_the_relaxed_bare_face": "each element's outermost atom lies at a depth of 0.0 Å for Si and 0.5 Å for Ru", "hse06_gap_eV": 0.7, "r2scan_rvv10_gap_without_spin_orbit_coupling_eV": 0.3, "spin_orbit_coupling_included": true, "bare_ionisation_energy_eV": 5.49, "bare_electron_affinity_eV": 4.8}, "film": {"formula": "Tc", "space_group": "P6_3/mmc", "lattice_lengths_A": [2.733, 2.733, 4.377], "face": "(0001)", "cells_in_the_ending": 1, "outer_planes_before_relaxing": "Tc, Tc at 2.2 Å", "note": "The lattice lengths are the unstrained crystal's, and the bare levels the strained film's.", "bare_work_function_eV": 4.84}, "fit": "10 cells of Tc(0001) on 2 of RuSi(110), with [1-100] along [001], in 62.5 Å² and 172 atoms; the film is strained by −0.7% and −2.7% in the plane and +1.3% along its normal", "values": {"electron_barrier_eV": 0.44, "hole_barrier_eV": 0.26, "work_of_separation_J_per_m2": 4.35, "shortest_distance_across_A": 2.36, "interface_dipole_eV": -0.39}, "standard_errors": {"electron_barrier_eV": 0.2, "hole_barrier_eV": 0.2, "interface_dipole_eV": 0.2}, "definitions": {"electron_barrier_eV": "The substrate's conduction edge less the Fermi level.", "hole_barrier_eV": "The Fermi level less the substrate's valence edge.", "work_of_separation_J_per_m2": "The energy to part the interface into two relaxed slabs, with the film still strained.", "shortest_distance_across_A": "The shortest distance between an atom of the substrate and one of the film.", "interface_dipole_eV": "How far joining raises the film's levels against the substrate's, from where a common vacuum level puts them.", "standard_errors": "Rough allowances for tied endings, a field in a slab, charge in r²SCAN's bands or a semimetal's gap on the k-mesh. They aren't statistical, and leave out the method's own error."}, "search": ["the learned potential PET-MAD, with D3's dispersion, relaxed 32 placings, and has a work of separation of 4.79 J/m² for this one", "RuSi ends, before relaxing and in one cell of its face, in Si, RuSi at 0.6 Å, Ru₂ at 1.4 Å, RuSi at 2.2 Å", "Tc ends, before relaxing and in one cell of its face, in Tc, Tc at 2.2 Å"], "other_endings": [], "bonding": "shortest distance across 2.36 Å (Tc–Si, the film's atom first); contacts within 1.17 times their covalent radii and 0.7 Å of both atoms' shortest: Tc–Si 22.4 per nm² at 2.36–3.01 Å, Tc–Ru 24.0 per nm² at 2.55–3.30 Å", "structure": {"cell_A": [[4.701, 0.0, 0.0], [0.0, 13.297, 0.0], [0.0, 0.0, 50.4]], "symbols": "Si Ru Si Ru Ru Ru Si Si Si Ru Si Ru Ru Ru Si Si Si Ru Si Ru Ru Ru Si Si Si Ru Si Ru Ru Ru Si Si Si Ru Si Ru Ru Ru Si Si Si Ru Si Ru Ru Ru Si Si Si Ru Si Ru Ru Ru Si Si Si Ru Si Ru Ru Ru Si Si Si Ru Si Ru Ru Ru Si Si Si Ru Si Ru Ru Ru Si Si Si Ru Si Ru Ru Ru Si Si Si Ru Si Ru Ru Ru Si Si Si Ru Si Ru Ru Ru Si Si Si Ru Si Ru Ru Ru Si Si Tc Tc Tc Tc Tc Tc Tc Tc Tc Tc Tc Tc Tc Tc Tc Tc Tc Tc Tc Tc Tc Tc Tc Tc Tc Tc Tc Tc Tc Tc Tc Tc Tc Tc Tc Tc Tc Tc Tc Tc Tc Tc Tc Tc Tc Tc Tc Tc Tc Tc Tc Tc Tc Tc Tc Tc Tc Tc Tc Tc", "substrate_atoms": 112, "positions_from_the_learned_potential_A": [[2.84, 3.23, 7.61], [0.52, 2.63, 8.13], [1.89, 0.64, 8.28], [4.22, 6.75, 8.88], [1.9, 5.0, 9.0], [2.92, 2.42, 9.82], [4.32, 4.45, 9.55], [0.44, 1.73, 10.35], [2.79, 6.61, 10.8], [0.54, 5.86, 11.39], [1.96, 3.95, 11.39], [4.15, 3.34, 12.2], [1.8, 1.66, 12.28], [2.92, 5.78, 13.05], [4.29, 1.08, 13.05], [0.41, 4.99, 13.63], [2.76, 3.32, 14.13], [0.56, 2.53, 14.71], [1.94, 0.58, 14.71], [4.14, 0.0, 15.51], [1.79, 4.99, 15.58], [2.92, 2.46, 16.37], [4.29, 4.4, 16.37], [0.41, 1.66, 16.96], [2.76, 0.0, 17.45], [0.56, 5.85, 18.04], [1.94, 3.91, 18.04], [4.14, 3.32, 18.84], [1.79, 1.66, 18.9], [2.92, 5.78, 19.7], [4.29, 1.08, 19.7], [0.41, 4.99, 20.28], [2.76, 3.32, 20.78], [0.56, 2.53, 21.36], [1.94, 0.58, 21.36], [4.14, 0.0, 22.16], [1.79, 4.99, 22.22], [2.92, 2.46, 23.02], [4.29, 4.4, 23.02], [0.41, 1.66, 23.61], [2.76, 0.0, 24.1], [0.56, 5.85, 24.69], [1.94, 3.91, 24.69], [4.17, 3.31, 25.43], [1.82, 1.65, 25.52], [2.87, 5.73, 26.28], [4.31, 1.05, 26.31], [0.39, 5.0, 26.9], [2.81, 3.26, 27.36], [0.59, 2.51, 27.9], [1.97, 0.51, 28.31], [4.21, 13.24, 29.2], [1.8, 4.94, 28.84], [2.88, 2.46, 29.66], [4.21, 4.56, 29.65], [0.55, 2.01, 30.12], [2.84, 9.88, 7.61], [0.52, 9.28, 8.13], [1.89, 7.29, 8.28], [4.22, 0.1, 8.88], [1.9, 11.65, 9.0], [2.92, 9.07, 9.82], [4.32, 11.1, 9.55], [0.44, 8.38, 10.35], [2.79, 13.26, 10.8], [0.54, 12.5, 11.39], [1.96, 10.6, 11.39], [4.15, 9.98, 12.2], [1.8, 8.31, 12.28], [2.92, 12.43, 13.05], [4.29, 7.73, 13.05], [0.41, 11.63, 13.63], [2.76, 9.97, 14.13], [0.56, 9.17, 14.71], [1.94, 7.23, 14.71], [4.14, 6.65, 15.51], [1.79, 11.63, 15.58], [2.92, 9.11, 16.37], [4.29, 11.05, 16.37], [0.41, 8.31, 16.96], [2.76, 6.65, 17.45], [0.56, 12.5, 18.04], [1.94, 10.56, 18.04], [4.14, 9.97, 18.84], [1.79, 8.31, 18.9], [2.92, 12.43, 19.7], [4.29, 7.73, 19.7], [0.41, 11.63, 20.28], [2.76, 9.97, 20.78], [0.56, 9.17, 21.36], [1.94, 7.23, 21.36], [4.14, 6.65, 22.16], [1.79, 11.63, 22.22], [2.92, 9.11, 23.02], [4.29, 11.05, 23.02], [0.41, 8.31, 23.61], [2.76, 6.65, 24.1], [0.56, 12.5, 24.69], [1.94, 10.56, 24.69], [4.13, 10.0, 25.46], [1.79, 8.3, 25.54], [2.93, 12.46, 26.49], [4.26, 7.7, 26.28], [0.45, 11.68, 27.0], [2.75, 9.98, 27.36], [0.51, 9.22, 27.91], [1.87, 7.2, 27.96], [4.13, 6.63, 28.62], [1.81, 11.49, 29.01], [2.81, 8.95, 29.55], [4.3, 10.82, 29.65], [0.47, 8.2, 30.03], [0.24, 2.54, 42.79], [4.13, 3.87, 40.65], [0.23, 2.54, 38.43], [4.15, 3.89, 36.26], [0.19, 2.53, 34.13], [4.08, 3.79, 31.93], [0.24, 5.2, 42.79], [4.13, 6.53, 40.65], [0.23, 5.2, 38.43], [4.14, 6.53, 36.21], [0.32, 5.22, 33.89], [4.15, 6.5, 31.66], [2.59, 3.87, 42.79], [1.78, 5.2, 40.65], [2.58, 3.87, 38.43], [1.77, 5.21, 36.28], [2.61, 3.91, 34.12], [1.8, 5.08, 31.24], [0.24, 7.86, 42.79], [4.13, 9.19, 40.65], [0.23, 7.86, 38.43], [4.14, 9.18, 36.23], [0.21, 7.84, 33.96], [4.08, 9.27, 31.93], [2.59, 6.53, 42.79], [1.78, 7.86, 40.65], [2.58, 6.53, 38.43], [1.79, 7.85, 36.19], [2.64, 6.47, 33.98], [1.84, 7.79, 31.96], [0.24, 10.52, 42.79], [4.13, 11.85, 40.65], [0.23, 10.52, 38.43], [4.09, 11.84, 36.15], [0.26, 10.54, 34.02], [4.16, 11.94, 31.81], [2.59, 9.19, 42.79], [1.78, 10.52, 40.65], [2.58, 9.19, 38.43], [1.78, 10.53, 36.24], [2.56, 9.22, 34.06], [1.73, 10.51, 31.53], [0.24, 13.17, 42.79], [4.13, 1.21, 40.65], [0.23, 13.18, 38.43], [4.14, 1.19, 36.26], [0.29, 13.17, 33.99], [3.99, 1.16, 31.93], [2.59, 11.84, 42.79], [1.78, 13.18, 40.65], [2.58, 11.85, 38.43], [1.76, 13.15, 36.28], [2.54, 11.86, 33.72], [1.8, 13.24, 31.17], [2.59, 1.21, 42.79], [1.78, 2.54, 40.65], [2.58, 1.21, 38.43], [1.81, 2.54, 36.25], [2.57, 1.16, 34.13], [1.76, 2.57, 32.13]], "relaxed_positions_A": [[2.84, 3.23, 7.61], [0.52, 2.63, 8.13], [1.89, 0.64, 8.28], [4.22, 6.75, 8.88], [1.9, 5.0, 9.0], [2.92, 2.42, 9.82], [4.32, 4.45, 9.55], [0.44, 1.73, 10.35], [2.79, 6.61, 10.8], [0.54, 5.86, 11.39], [1.96, 3.95, 11.39], [4.15, 3.34, 12.2], [1.8, 1.66, 12.28], [2.92, 5.78, 13.05], [4.29, 1.08, 13.05], [0.41, 4.99, 13.63], [2.76, 3.32, 14.13], [0.56, 2.53, 14.71], [1.94, 0.58, 14.71], [4.14, 0.0, 15.51], [1.79, 4.99, 15.58], [2.92, 2.46, 16.37], [4.29, 4.4, 16.37], [0.41, 1.66, 16.96], [2.76, 0.0, 17.45], [0.56, 5.85, 18.04], [1.94, 3.91, 18.04], [4.14, 3.32, 18.84], [1.79, 1.66, 18.9], [2.92, 5.78, 19.7], [4.29, 1.08, 19.7], [0.41, 4.99, 20.28], [2.76, 3.32, 20.78], [0.56, 2.53, 21.36], [1.94, 0.58, 21.36], [4.14, 0.0, 22.16], [1.79, 4.99, 22.22], [2.92, 2.46, 23.02], [4.29, 4.4, 23.02], [0.41, 1.66, 23.61], [2.76, 0.0, 24.1], [0.56, 5.85, 24.69], [1.94, 3.91, 24.69], [4.16, 3.32, 25.44], [1.81, 1.65, 25.52], [2.89, 5.75, 26.28], [4.29, 1.05, 26.3], [0.39, 5.0, 26.92], [2.78, 3.3, 27.38], [0.58, 2.48, 27.91], [1.95, 0.48, 28.31], [4.19, 13.21, 29.2], [1.76, 4.93, 28.84], [2.86, 2.47, 29.66], [4.19, 4.53, 29.68], [0.51, 1.95, 30.11], [2.84, 9.88, 7.61], [0.52, 9.28, 8.13], [1.89, 7.29, 8.28], [4.22, 0.1, 8.88], [1.9, 11.65, 9.0], [2.92, 9.07, 9.82], [4.32, 11.1, 9.55], [0.44, 8.38, 10.35], [2.79, 13.26, 10.8], [0.54, 12.5, 11.39], [1.96, 10.6, 11.39], [4.15, 9.98, 12.2], [1.8, 8.31, 12.28], [2.92, 12.43, 13.05], [4.29, 7.73, 13.05], [0.41, 11.63, 13.63], [2.76, 9.97, 14.13], [0.56, 9.17, 14.71], [1.94, 7.23, 14.71], [4.14, 6.65, 15.51], [1.79, 11.63, 15.58], [2.92, 9.11, 16.37], [4.29, 11.05, 16.37], [0.41, 8.31, 16.96], [2.76, 6.65, 17.45], [0.56, 12.5, 18.04], [1.94, 10.56, 18.04], [4.14, 9.97, 18.84], [1.79, 8.31, 18.9], [2.92, 12.43, 19.7], [4.29, 7.73, 19.7], [0.41, 11.63, 20.28], [2.76, 9.97, 20.78], [0.56, 9.17, 21.36], [1.94, 7.23, 21.36], [4.14, 6.65, 22.16], [1.79, 11.63, 22.22], [2.92, 9.11, 23.02], [4.29, 11.05, 23.02], [0.41, 8.31, 23.61], [2.76, 6.65, 24.1], [0.56, 12.5, 24.69], [1.94, 10.56, 24.69], [4.13, 10.0, 25.47], [1.79, 8.3, 25.53], [2.92, 12.45, 26.47], [4.27, 7.69, 26.29], [0.44, 11.65, 27.02], [2.77, 9.96, 27.4], [0.54, 9.18, 27.91], [1.87, 7.16, 27.98], [4.12, 6.63, 28.68], [1.8, 11.49, 29.01], [2.83, 8.92, 29.6], [4.3, 10.83, 29.76], [0.49, 8.29, 30.05], [0.11, 2.53, 42.8], [4.0, 3.86, 40.66], [0.1, 2.53, 38.43], [4.02, 3.88, 36.27], [0.05, 2.53, 34.12], [3.94, 3.89, 32.02], [0.11, 5.19, 42.8], [4.0, 6.52, 40.66], [0.1, 5.19, 38.43], [4.0, 6.52, 36.28], [0.16, 5.24, 33.92], [4.01, 6.58, 31.46], [2.46, 3.86, 42.8], [1.65, 5.19, 40.66], [2.45, 3.86, 38.43], [1.64, 5.2, 36.34], [2.42, 3.9, 34.12], [1.67, 5.05, 31.38], [0.11, 7.85, 42.8], [4.0, 9.18, 40.66], [0.1, 7.85, 38.43], [4.01, 9.17, 36.25], [0.07, 7.81, 33.98], [3.98, 9.26, 31.99], [2.46, 6.52, 42.8], [1.65, 7.85, 40.66], [2.45, 6.52, 38.43], [1.65, 7.84, 36.19], [2.51, 6.46, 34.02], [1.76, 7.69, 32.02], [0.11, 10.51, 42.8], [4.0, 11.84, 40.66], [0.1, 10.51, 38.43], [3.98, 11.84, 36.18], [0.14, 10.51, 34.03], [4.01, 11.97, 31.93], [2.46, 9.18, 42.8], [1.65, 10.51, 40.66], [2.45, 9.18, 38.43], [1.66, 10.51, 36.29], [2.43, 9.21, 34.02], [1.63, 10.5, 31.59], [0.11, 13.16, 42.8], [4.0, 1.2, 40.66], [0.1, 13.17, 38.43], [4.0, 1.18, 36.29], [0.16, 13.17, 33.99], [3.91, 1.19, 31.93], [2.46, 11.84, 42.8], [1.65, 13.17, 40.66], [2.45, 11.84, 38.43], [1.64, 13.15, 36.34], [2.44, 11.84, 33.87], [1.68, 13.16, 31.31], [2.46, 1.2, 42.8], [1.65, 2.53, 40.66], [2.45, 1.2, 38.43], [1.66, 2.52, 36.25], [2.45, 1.13, 34.05], [1.67, 2.55, 32.14]], "largest_force_eV_per_A": 0.079}, "notes_on_the_results": {"warnings": ["Alone, the slab of RuSi has states deep in its gap, as a face that isn't fully reconstructed does. Its bare levels, the dipole and the work may therefore be far from a real surface's, and so may the line-up where the crystals hardly bond.", "The Fermi level has reached r²SCAN's own valence band, whose carriers hold it back, so the barriers are less sure. The edges are read just behind the relaxed atoms."]}, "run_times": ["structure search with the learned potential PET-MAD and D3 (172 atoms): 267 s on 16 vCPUs (AMD EPYC).", "r²SCAN+rVV10 potentials and edges of a bulk crystal in our DFT code (8 atoms): 6 s on 16 vCPUs (AMD EPYC).", "HSE06 band edges of a bulk crystal in our DFT code (8 atoms): 9 s on 16 vCPUs (AMD EPYC).", "r²SCAN+rVV10 relaxation of a slab in our DFT code, 3 runs (60 to 172 atoms): 91 to 2,789 s each on 16 vCPUs (AMD EPYC, Intel Xeon).", "r²SCAN+rVV10 single point of a slab in our DFT code (172 atoms): 1,164 s on 60 vCPUs (Intel Xeon).", "r²SCAN+rVV10 single point of a slab in our DFT code, 2 runs (60 to 112 atoms): 193 to 371 s each on 16 vCPUs (Intel Xeon)."]}